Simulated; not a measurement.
{"formula": "La2PtSn4", "space_group": "Amm2", "property": "plasma frequency and Fermi velocity", "method": {"name": "r²SCAN", "program": "The DFT code and BoltzTraP2 26.3.1", "known_error": "In our tests on 28 metals, its plasma frequencies missed the measured ones by 13% in the median and were mostly too high, most of all in the magnets Fe and FeSn, at 1.7 and 2.6 times the measured."}, "notes": ["BoltzTraP2 interpolated the bands from 204 irreducible k-points. The sums over the Fermi surface are at 300 K, without spin–orbit coupling. The plasma frequency is Drude's, unscreened. All electrons are taken to have one mean free path λ, which isn't calculated. Correlations that make electrons heavier are left out."], "structure": {"cell": {"a": 4.553, "b": 4.551, "c": 18.544}, "sites": [["La", "2a", 0, 0, 0], ["La", "2b", 0.5, 0, 0.2153], ["Pt", "2a", 0, 0, 0.7903], ["Sn", "2a", 0, 0, 0.3683], ["Sn", "2a", 0, 0, 0.6496], ["Sn", "2b", 0.5, 0, 0.5535], ["Sn", "2b", 0.5, 0, 0.8675]], "relaxed_in": "r²SCAN", "starting_structure": "a guess, made by putting other elements into a structure that a learned potential had relaxed, and scaling its cell"}, "values": {"plasma_frequency_eV": 3.61, "rms_fermi_velocity_1e5_m_per_s": 5.95, "resistivity_times_mean_free_path_1e-16_ohm_m2": 23.7, "lowest_plasma_frequency_eV": 2.72, "highest_plasma_frequency_eV": 4.01, "resistivity_times_mean_free_path_along_best_axis_1e-16_ohm_m2": 19.1, "resistivity_times_mean_free_path_along_worst_axis_1e-16_ohm_m2": 38.0}, "ground_state": {"method": "r²SCAN", "program": "dft", "energy_above_hull_meV_per_atom": 18, "magnetic_order": "none"}, "notes_on_the_results": {"notes": ["The plasma frequency is 4.01 eV along a, 3.95 along b and 2.72 along c, with a root mean square of 3.61. On their own k-mesh, these sums have 0.39 states per eV and atom at the Fermi level.", "The resistivity times λ is 19.1 × 10⁻¹⁶ Ω m² along b, 20.8 along a and 38.0 along c, with a harmonic mean of 23.7.", "The remaining notes are on the crystal's structure and ground state.", "The crystal lies 18 meV per atom above another structure of this formula, one built by analogy in space group Pnma."]}, "run_times": {"this_property": ["r²SCAN single point with band energies (7 atoms, 280 k-points, bands at 79 k-points): 38 s on 4 vCPUs (AMD EPYC).", "r²SCAN single point with band energies, 2 runs (7 atoms, 280 k-points): 20 s (bands at 204 k-points) and 27 s (bands at 320 k-points) on 16 vCPUs (AMD EPYC).", "BoltzTraP2, band interpolation and Boltzmann transport, 2 runs (7 atoms, 3 bands): 6 s (79 irreducible k-points) and 6 s (204 irreducible k-points) on 4 vCPUs (AMD EPYC).", "Together these used 16 vCPU-minutes."]}}